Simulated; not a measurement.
{"series": "Pairs of W on a site of In with a defect on a site of In in bixbyite In2O3, at the charge +3", "what_changes": "the partner", "about": "These values are gathered from the members' own records, and the series may have further members that aren't given here. A pair of members is compared in the methods that have both. The methods disagree on it if two put it in opposite orders, each by more than any stated margin, and it's otherwise too close to tell if one is within that margin. Signs are counted likewise. A percentage is null where the mean size is within the margin. Agreement between methods doesn't show that they're right.", "quantities": [{"quantity": "the relaxation volume with the Fermi level tied to the conduction band's edge, in Å³", "methods_and_checks": ["Plane-wave PAW DFT, from supercells' stresses, with each method on its own lattice. Against measurements, and as a share of their mean size, HSE06 missed the volumes of 12 dopants in Si, Ge, GaAs and diamond by 20% on average, the pressure shifts of 16 levels in Si, Ge, GaAs and InP by 19%, and the traceless dipoles of 6 defects in Si and diamond by 26%, with every clear sign right. Most of those levels' shifts are largely the band's own. No other host was checked, and so no oxide or nitride."], "members": [{"member": "Al on a site of In", "note": "This volume probably depends on the supercell.", "HSE06": 7.7, "DD-r²SCAN": 7.1, "r²SCAN": 6.2}, {"member": "Ga on a site of In", "note": "This volume probably depends on the supercell.", "HSE06": 10.7, "DD-r²SCAN": 9.8, "r²SCAN": 9.2}], "agreement": {"margin": 0.7, "all methods": {"on_each_member's_sign": {"agree": 2, "disagree": 0}, "on_each_pair's_order": {"agree": 1, "disagree": 0}}, "DD-r²SCAN against HSE06": {"on_each_member's_sign": {"agree": 2, "disagree": 0}, "on_each_pair's_order": {"agree": 1, "disagree": 0}, "mean_difference": -0.75, "mean_absolute_difference_as_percent_of_the_mean_size": 8.2, "mean_absolute_difference_in_changes_between_members_as_percent_of_their_mean_size": 10.0}, "r²SCAN against HSE06": {"on_each_member's_sign": {"agree": 2, "disagree": 0}, "on_each_pair's_order": {"agree": 1, "disagree": 0}, "mean_difference": -1.5, "mean_absolute_difference_as_percent_of_the_mean_size": 16.3, "mean_absolute_difference_in_changes_between_members_as_percent_of_their_mean_size": 0.0}}}]}